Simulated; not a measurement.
{"formula": "Sc6Ga2CO", "space_group": "Fm-3m", "property": "orbital make-up of the electronic states", "method": {"name": "r²SCAN, with Löwdin's projections of the states", "program": "our DFT code", "known_error": "In our tests on 61 crystals, our DFT code and VASP agreed within 0.05 eV on a centre and 1 point on a share nine times in ten, but another choice of orbitals often changes a share by 10 to 60% of itself, and typically moves a centre by 0.1 eV, or by 0.3 for an early metal's d and 0.7 for a metal's p."}, "notes": ["Our DFT code projects the states on free atoms' orbitals, made orthogonal by Löwdin's method, and our own script averages over energy, so counts and shares are approximate.", "A shell's centre is the mean energy of the middle 80% of its filled states, over all its element's atoms, and its marks are the means around their 10% and 90% points. Its count includes its share of the bonds, so a formally empty shell has one too.", "What a shell has below the lowest energy that is counted, as in the 2s bands of N, O and F, is left out, so its count can be short.", "Energies are from the Fermi level, and states are counted down to −12 eV, or −17 for Ga 4s. A shell may have gaps between its marks, so its centre is a mean and needn't be a level. Weight in a distant band can pull a mark far out, and the centre too.", "Densities of states are of both spins, and are converged to about 5%, except beside narrow peaks and in dips. Those at the Fermi level are averaged over about 0.1 eV, so beside a steep edge they take in its tail.", "The rest of the states lies in shells that aren't named, such as most elements' outer s, or in no orbital, as between the atoms. Most metals' empty p shells aren't projected on, so their neighbours' counts and shares take in part of that weight.", "The d shell of Sc is wide enough to take in part of the neighbours' states, so its weight in the filled states and at the Fermi level can be too high."], "caution": "The crystal's structure or ground state is in some doubt; see the notes after the results.", "structure": {"cell": {"a": 8.798}, "sites": [["Sc", "24e", 0.2489, 0, 0], ["Ga", "8c", 0.25, 0.25, 0.25], ["C", "4a", 0, 0, 0], ["O", "4b", 0.5, 0.5, 0.5]], "relaxed_in": "r²SCAN", "starting_structure": "a guess, made by putting other elements into another crystal's structure, and relaxing or resizing it with learned potentials"}, "values": {"filled_shells": {"Sc 3d": {"electrons_per_atom": 1.8, "centre_eV": -2.31, "lower_mark_eV": -6.8, "upper_mark_eV": -0.3}, "Ga 4s": {"electrons_per_atom": 1.3, "centre_eV": -6.65, "lower_mark_eV": -7.4, "upper_mark_eV": -5.3}, "Ga 4p": {"electrons_per_atom": 2.9, "centre_eV": -2.07, "lower_mark_eV": -3.7, "upper_mark_eV": -1.3}, "C 2p": {"electrons_per_atom": 3.5, "centre_eV": -3.2, "lower_mark_eV": -3.7, "upper_mark_eV": -2.1}, "O 2p": {"electrons_per_atom": 5.0, "centre_eV": -7.03, "lower_mark_eV": -7.3, "upper_mark_eV": -5.8}}, "states_at_the_fermi_level_per_eV_per_atom": 0.44, "mean_states_per_eV_per_atom_in_ranges_from_the_fermi_level": {"−1.5 to 0 eV": 0.4, "−0.3 to 0 eV": 0.41, "0 to 0.3 eV": 0.52, "0 to 1.5 eV": 0.95}, "shares_at_the_fermi_level_percent": {"Sc 3d": 95, "C 2p": 1, "the rest": 4}, "states_at_the_fermi_level_per_eV_per_atom_of_its_element": {"Sc 3d": 0.7, "Ga 4s": 0.001, "Ga 4p": 0.008, "C 2p": 0.026, "O 2p": 0.021}}, "ground_state": {"method": "r²SCAN", "program": "our DFT code", "energy_above_hull_meV_per_atom": 0, "magnetic_order": "none"}, "notes_on_the_results": {"notes": ["Within 1.5 eV of the Fermi level the density of states, per eV and atom and averaged over about 0.1 eV, is highest (2.04) at +1.35 eV. It stays above half of that from +0.98 to +1.48 eV. Within 1.5 eV of the Fermi level it is lowest (0.049) at −0.80 eV.", "The remaining notes are on the crystal's structure and ground state.", "Learned potentials relaxed some other structures of this formula and put them higher, and DFT didn't calculate them, so one may still be lower."]}, "run_times": {"this_property": ["Our DFT code, r²SCAN single point with density of states (10 atoms, 7×7×7 k-mesh, 13×13×13 k-mesh for the density of states): 19 s on 4 vCPUs (AMD EPYC)."]}}